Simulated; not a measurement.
{"formula": "HfPt5Sb", "space_group": "P4/mmm", "property": "Bader charges", "method": {"name": "r²SCAN, with Bader's analysis of the density", "program": "our DFT code", "known_error": "In our tests on over 100 crystals, our DFT code's and VASP's mean charges of an element differed by 0.01 e in the median, and by about 0.3 e at most, in perchlorates, where our DFT code's match a calculation with all the electrons."}, "notes": ["A Bader charge is not an oxidation state: in a salt it's usually smaller, and in an alloy it also counts how the atoms share the space.", "Our own script averages the atoms' charges, and gives any maximum of the density on a bond between two like atoms of a non-metal or metalloid to those atoms.", "Electrons between the atoms, as in an electride, count as an atom's unless the density has a maximum there.", "The values leave out spin–orbit coupling."], "structure": {"cell": {"a": 4.014, "c": 7.65}, "sites": [["Hf", "1a", 0, 0, 0], ["Pt", "1c", 0.5, 0.5, 0], ["Pt", "4i", 0, 0.5, 0.2591], ["Sb", "1d", 0.5, 0.5, 0.5]], "relaxed_in": "r²SCAN", "starting_structure": "a guess, made by putting other elements into another crystal's structure, and relaxing or resizing it with learned potentials"}, "values": {"mean_charges_e": {"Hf": 2.03, "Pt": -0.58, "Sb": 0.85}, "mean_basin_volumes_Å3": {"Hf": 11.3, "Pt": 18.9, "Sb": 17.6}}, "ground_state": {"method": "r²SCAN", "program": "our DFT code", "energy_above_hull_meV_per_atom": 11, "magnetic_order": "none"}, "run_times": {"this_property": ["Our DFT code, r²SCAN single point with Bader charges (7 atoms, 720 k-points): 23 s on 4 vCPUs (AMD EPYC)."]}}